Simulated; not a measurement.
{"material": "Fm-3m SrF₂(110) on Pca2₁ ZrO₂(110)", "family": "junctions of semiconductors and insulators", "design": {"substrate": "ZrO2 Pca2_1", "film": "SrF2", "fit": 1}, "method": "One abrupt interface between two stoichiometric slabs in vacuum, at 0 K, with the film strained to the substrate. Indices are on the axes of each space group's standard setting. Each crystal was relaxed beforehand in r²SCAN+rVV10 in VASP. The learned potential PET-MAD ranked its faces and endings, and with D3 chose the arrangement, and but for magnetic metals and some other magnets set the film's thinning and inner displacements and each slab's far face, which DFT holds as they are. r²SCAN+rVV10 in our DFT code (PAW, 480 eV, dipole correction) relaxed up to 6 Å on each side of the interface, and the same atoms of each slab alone, for up to three pairs of endings. The values are those of the pair with the highest work of separation less the cost of its two cuts, which is the potential's less what the bare slabs gain in DFT. Band edges are those of the unstrained bulk crystals in HSE06, plus any spin–orbit shift from r²SCAN in VASP, lined up by the atoms' potentials in each slab's middle, and followed to the interface along any field there.", "check_against_measurements": {"summary": "The valence offsets were compared with published measurements on 103 pairs, whatever face was measured, and the conduction offsets on 40, many of them derived from measured gaps. They were 0.91 and 0.93 eV off (root mean square). Half of the valence offsets were within 0.38 eV, but 19 missed by over 1 eV, and the worst by 3.9 eV. Sorted afterwards, those with a face that is said to be made neutral by a partly filled plane, or with a warning of a field, did no better than predicting no change, and those with a gap of over 6 eV were about 1.2 eV off. The work and the dipole are unchecked. About a fifth of the library was added after this comparison: most of its magnets, ordered alloys and semimetals, every crystal of over 24 atoms, and those with Pr, Nd or a noble gas.", "properties": {"valence offset": {"bar": "missed, with a mean error in a change of 0.92 eV, against a bar of 0.35 and 1.76 for predicting no change", "least_change_taken_as_resolved": "0.95 eV"}, "conduction offset": {"bar": "missed, with a mean error in a change of 0.70 eV, against a bar of 0.35 and 1.42 for predicting no change", "least_change_taken_as_resolved": "0.95 eV"}}}, "known_limit": "Our DFT code often warns that a k-mesh, which is shifted off Γ, lacks the crystal's symmetry. For 107 bulk crystals with that warning, the HSE06 gaps were within 0.1 eV of VASP's. Its effect on the slabs is untested.", "warnings": ["Nothing tests how far the two crystals would react in time, or whether this interface could be grown. Other faces, endings or oxygen contents can give very different values."], "caution": "Some of these results are doubtful; see the notes after them.", "substrate": {"formula": "ZrO2", "space_group": "Pca2_1", "lattice_lengths_A": [5.272, 5.064, 5.085], "face": "(110)", "cells_in_the_ending": 1, "outer_planes_before_relaxing": "ZrO₃, Zr at 0.4 Å, O at 0.9 Å, O at 1.3 Å", "on_the_relaxed_bare_face": "each element's outermost atom lies at a depth of 0.0 Å for O and 0.4 Å for Zr", "hse06_gap_eV": 5.5, "r2scan_rvv10_gap_without_spin_orbit_coupling_eV": 4.39, "spin_orbit_coupling_included": true, "bare_ionisation_energy_eV": 6.95, "bare_electron_affinity_eV": 1.45}, "film": {"formula": "SrF2", "space_group": "Fm-3m", "lattice_lengths_A": [5.774, 5.774, 5.774], "face": "(110)", "cells_in_the_ending": 1, "outer_planes_before_relaxing": "SrF₂, SrF₂ at 2.0 Å", "on_the_relaxed_bare_face": "each element's outermost atom lies at a depth of 0.0 Å for F and 0.1 Å for Sr", "note": "The lattice lengths are the unstrained crystal's, and the bare levels the strained film's.", "hse06_gap_eV": 9.07, "r2scan_rvv10_gap_without_spin_orbit_coupling_eV": 7.5, "spin_orbit_coupling_included": true, "bare_ionisation_energy_eV": 8.61, "bare_electron_affinity_eV": -0.46}, "fit": "3 cells of SrF₂(110) on 2 of ZrO₂(110), with [1-1-2] along [1-10], in 74.3 Å² and 201 atoms; the film is strained by +3.4% and +1.7% in the plane and −2.1% along its normal", "values": {"valence_offset_eV": -2.83, "conduction_offset_eV": 0.74, "work_of_separation_J_per_m2": 1.3, "shortest_distance_across_A": 2.09, "interface_dipole_eV": -1.17, "alignment": "straddling (type I), with the lower conduction edge in ZrO₂ and the higher valence edge in ZrO₂"}, "standard_errors": {}, "definitions": {"valence_offset_eV": "The film's valence edge less the substrate's.", "conduction_offset_eV": "The film's conduction edge less the substrate's.", "work_of_separation_J_per_m2": "The energy to part the interface into two relaxed slabs, with the film still strained.", "shortest_distance_across_A": "The shortest distance between an atom of the substrate and one of the film.", "interface_dipole_eV": "How far joining raises the film's levels against the substrate's, from where a common vacuum level puts them."}, "search": ["the learned potential PET-MAD, with D3's dispersion, relaxed 32 placings of 2 pairs of endings, and has a work of separation of 1.32 J/m² for this one", "ZrO₂ ends, before relaxing and in one cell of its face, in ZrO₃, Zr at 0.4 Å, O at 0.9 Å, O at 1.3 Å", "SrF₂ ends, before relaxing and in one cell of its face, in SrF₂, SrF₂ at 2.0 Å"], "other_endings": ["in the same DFT with ZrO₂ ending in O, Zr₂O at 0.6 Å, O₂ at 0.9 Å, ZrO₃ at 2.4 Å, which ranks 0.25 J/m² behind: valence offset −3.01 eV, conduction offset +0.56 eV, dipole −1.45 eV and work of separation 1.20 J/m², with a bare ionisation energy of 7.05 eV for ZrO₂ and F–Zr nearest across (its joined cell's furthest atom, of F, moved 1.09 Å)"], "bonding": "shortest distance across 2.09 Å (F–Zr, the film's atom first); contacts within 1.17 times their covalent radii and 0.7 Å of both atoms' shortest: F–Zr 5.4 per nm² at 2.09–2.25 Å, Sr–O 8.1 per nm² at 2.41–2.80 Å", "structure": {"cell_A": [[0.0, 7.31, 0.0], [-10.171, 0.0, 0.0], [0.0, 0.0, 48.0]], "symbols": "O O O Zr Zr O O Zr Zr O O O O O O Zr Zr O O Zr Zr O O O O O O Zr Zr O O Zr Zr O O O O O O Zr Zr O O Zr Zr O O O O O O Zr Zr O O Zr Zr O O O O O O Zr Zr O O Zr Zr O O O O O O Zr Zr O O Zr Zr O O O O O O Zr Zr O O Zr Zr O O O O O O Zr Zr O O Zr Zr O O O O O O Zr Zr O O Zr Zr O O O Sr F F Sr F F Sr F F Sr F F Sr F F Sr F F Sr F F Sr F F Sr F F Sr F F Sr F F Sr F F Sr F F Sr F F Sr F F Sr F F Sr F F Sr F F Sr F F Sr F F Sr F F Sr F F Sr F F Sr F F Sr F F Sr F F Sr F F", "substrate_atoms": 120, "positions_from_the_learned_potential_A": [[-3.87, 3.36, 6.58], [-1.64, 0.46, 6.61], [-1.23, 3.26, 6.78], [-5.05, 4.95, 7.02], [-5.15, 1.58, 7.06], [-4.23, 6.87, 7.12], [-1.77, 5.37, 7.94], [-2.53, 3.38, 8.36], [-2.52, 7.21, 8.37], [-3.81, 1.69, 8.69], [-4.31, 4.56, 8.8], [-1.24, 1.62, 8.81], [-3.82, 6.86, 10.18], [-1.82, 3.97, 10.23], [-1.27, 6.76, 10.34], [-5.06, 1.26, 10.49], [-5.1, 5.09, 10.64], [-4.37, 3.1, 11.09], [-1.83, 1.59, 11.54], [-2.53, 6.93, 12.06], [-2.53, 3.4, 12.18], [-3.81, 5.25, 12.31], [-4.38, 0.7, 12.4], [-1.27, 5.11, 12.44], [-3.81, 3.08, 13.85], [-1.83, 0.18, 13.89], [-1.27, 2.94, 13.98], [-5.08, 4.8, 14.11], [-5.08, 1.26, 14.23], [-4.38, 6.6, 14.74], [-1.83, 5.1, 15.2], [-2.53, 3.13, 15.71], [-2.53, 6.9, 15.83], [-3.81, 1.45, 15.96], [-4.38, 4.2, 16.06], [-1.27, 1.31, 16.09], [-3.81, 6.58, 17.51], [-1.83, 3.69, 17.54], [-1.27, 6.45, 17.63], [-5.08, 0.99, 17.76], [-5.08, 4.77, 17.88], [-4.38, 2.8, 18.4], [-1.83, 1.3, 18.83], [-2.55, 6.63, 19.34], [-2.52, 3.11, 19.45], [-3.82, 4.95, 19.62], [-4.36, 0.43, 19.72], [-1.27, 4.82, 19.75], [-3.76, 2.78, 21.13], [-1.79, 7.13, 21.16], [-1.24, 2.69, 21.24], [-5.04, 4.47, 21.5], [-5.08, 1.03, 21.58], [-4.38, 6.35, 22.05], [-1.67, 4.87, 22.78], [-2.48, 2.84, 22.93], [-2.63, 6.78, 23.03], [-3.8, 1.22, 23.23], [-4.23, 3.9, 23.32], [-1.33, 1.03, 23.31], [-8.96, 3.36, 6.58], [-6.73, 0.46, 6.61], [-6.32, 3.26, 6.78], [-10.13, 4.95, 7.02], [-0.07, 1.58, 7.06], [-9.32, 6.87, 7.12], [-6.86, 5.37, 7.94], [-7.62, 3.38, 8.36], [-7.6, 7.21, 8.37], [-8.89, 1.69, 8.69], [-9.4, 4.56, 8.8], [-6.33, 1.62, 8.81], [-8.91, 6.86, 10.18], [-6.91, 3.97, 10.23], [-6.36, 6.76, 10.34], [-10.14, 1.26, 10.49], [-0.02, 5.09, 10.64], [-9.46, 3.1, 11.09], [-6.92, 1.59, 11.54], [-7.62, 6.93, 12.06], [-7.62, 3.4, 12.18], [-8.9, 5.25, 12.31], [-9.46, 0.7, 12.4], [-6.36, 5.11, 12.44], [-8.9, 3.08, 13.85], [-6.92, 0.18, 13.89], [-6.36, 2.94, 13.98], [-10.16, 4.8, 14.11], [-10.16, 1.26, 14.23], [-9.46, 6.6, 14.74], [-6.92, 5.1, 15.2], [-7.62, 3.13, 15.71], [-7.62, 6.9, 15.83], [-8.9, 1.45, 15.96], [-9.46, 4.2, 16.06], [-6.36, 1.31, 16.09], [-8.9, 6.58, 17.51], [-6.92, 3.69, 17.54], [-6.36, 6.45, 17.63], [-10.16, 0.99, 17.76], [-10.16, 4.77, 17.88], [-9.46, 2.8, 18.4], [-6.92, 1.3, 18.82], [-7.64, 6.62, 19.31], [-7.6, 3.11, 19.46], [-8.9, 4.94, 19.61], [-9.46, 0.4, 19.72], [-6.36, 4.82, 19.75], [-8.87, 2.76, 21.15], [-6.84, 7.16, 21.1], [-6.35, 2.68, 21.26], [-10.14, 4.47, 21.46], [-0.0, 0.97, 21.61], [-9.4, 6.29, 22.04], [-6.81, 4.78, 22.66], [-7.7, 2.83, 22.95], [-7.58, 6.68, 22.9], [-8.86, 1.1, 23.21], [-9.42, 3.84, 23.34], [-6.43, 1.03, 23.37], [-4.34, 2.94, 41.29], [-3.43, 5.27, 41.42], [-5.26, 0.62, 41.42], [-4.34, 6.6, 39.53], [-6.87, 6.58, 39.43], [-5.2, 4.18, 39.43], [-4.34, 2.94, 37.43], [-3.49, 5.36, 37.47], [-5.2, 0.52, 37.47], [-4.34, 6.6, 35.46], [-6.88, 6.58, 35.46], [-5.2, 4.18, 35.46], [-4.34, 2.94, 33.46], [-3.49, 5.36, 33.46], [-5.2, 0.53, 33.46], [-4.34, 6.6, 31.46], [-6.88, 6.58, 31.46], [-5.2, 4.18, 31.46], [-4.32, 2.94, 29.45], [-3.56, 5.29, 29.47], [-5.19, 0.53, 29.43], [-4.31, 6.6, 27.47], [-7.04, 6.56, 27.59], [-5.23, 4.23, 27.22], [-4.65, 2.7, 25.37], [-2.71, 6.25, 25.04], [-5.48, 0.62, 25.96], [-0.95, 5.38, 41.29], [-0.04, 0.39, 41.42], [-1.87, 3.05, 41.42], [-0.95, 1.72, 39.53], [-3.48, 1.7, 39.43], [-1.81, 6.62, 39.43], [-0.95, 5.38, 37.43], [-0.1, 0.49, 37.47], [-1.81, 2.96, 37.47], [-0.95, 1.72, 35.46], [-3.49, 1.7, 35.46], [-1.81, 6.62, 35.46], [-0.95, 5.38, 33.46], [-0.1, 0.49, 33.46], [-1.81, 2.96, 33.46], [-0.95, 1.72, 31.46], [-3.49, 1.7, 31.46], [-1.81, 6.62, 31.46], [-0.97, 5.38, 29.44], [-0.07, 0.5, 29.48], [-1.77, 2.97, 29.41], [-1.02, 1.64, 27.43], [-3.48, 1.83, 27.39], [-1.97, 6.73, 27.75], [-0.43, 5.17, 25.08], [-10.07, 0.01, 26.07], [-2.12, 3.12, 25.06], [-7.74, 0.51, 41.29], [-6.82, 2.83, 41.42], [-8.65, 5.49, 41.42], [-7.73, 4.16, 39.53], [-0.09, 4.14, 39.43], [-8.59, 1.75, 39.43], [-7.73, 0.51, 37.43], [-6.88, 2.93, 37.47], [-8.59, 5.4, 37.47], [-7.73, 4.16, 35.46], [-0.1, 4.14, 35.46], [-8.59, 1.75, 35.46], [-7.73, 0.51, 33.46], [-6.88, 2.92, 33.46], [-8.59, 5.4, 33.46], [-7.73, 4.16, 31.46], [-0.1, 4.14, 31.46], [-8.59, 1.75, 31.46], [-7.75, 0.53, 29.54], [-6.81, 2.99, 29.42], [-8.63, 5.36, 29.48], [-7.72, 4.26, 27.5], [-0.04, 4.17, 27.23], [-8.63, 1.97, 27.67], [-7.84, 0.76, 25.81], [-7.22, 3.06, 25.15], [-8.07, 5.92, 24.86]], "relaxed_positions_A": [[-3.87, 3.36, 6.58], [-1.64, 0.46, 6.61], [-1.23, 3.26, 6.78], [-5.05, 4.95, 7.02], [-5.15, 1.58, 7.06], [-4.23, 6.87, 7.12], [-1.77, 5.37, 7.94], [-2.53, 3.38, 8.36], [-2.52, 7.21, 8.37], [-3.81, 1.69, 8.69], [-4.31, 4.56, 8.8], [-1.24, 1.62, 8.81], [-3.82, 6.86, 10.18], [-1.82, 3.97, 10.23], [-1.27, 6.76, 10.34], [-5.06, 1.26, 10.49], [-5.1, 5.09, 10.64], [-4.37, 3.1, 11.09], [-1.83, 1.59, 11.54], [-2.53, 6.93, 12.06], [-2.53, 3.4, 12.18], [-3.81, 5.25, 12.31], [-4.38, 0.7, 12.4], [-1.27, 5.11, 12.44], [-3.81, 3.08, 13.85], [-1.83, 0.18, 13.89], [-1.27, 2.94, 13.98], [-5.08, 4.8, 14.11], [-5.08, 1.26, 14.23], [-4.38, 6.6, 14.74], [-1.83, 5.1, 15.2], [-2.53, 3.13, 15.71], [-2.53, 6.9, 15.83], [-3.81, 1.45, 15.96], [-4.38, 4.2, 16.06], [-1.27, 1.31, 16.09], [-3.81, 6.58, 17.51], [-1.83, 3.69, 17.54], [-1.27, 6.45, 17.63], [-5.08, 0.99, 17.76], [-5.08, 4.77, 17.88], [-4.38, 2.8, 18.4], [-1.83, 1.3, 18.84], [-2.55, 6.63, 19.34], [-2.53, 3.11, 19.45], [-3.81, 4.96, 19.62], [-4.36, 0.43, 19.72], [-1.27, 4.82, 19.76], [-3.76, 2.77, 21.14], [-1.8, 7.12, 21.17], [-1.24, 2.68, 21.25], [-5.04, 4.47, 21.5], [-5.08, 1.03, 21.58], [-4.4, 6.36, 22.06], [-1.66, 4.87, 22.78], [-2.48, 2.84, 22.93], [-2.65, 6.77, 23.04], [-3.81, 1.23, 23.23], [-4.21, 3.92, 23.31], [-1.33, 1.01, 23.33], [-8.96, 3.36, 6.58], [-6.73, 0.46, 6.61], [-6.32, 3.26, 6.78], [-10.13, 4.95, 7.02], [-0.07, 1.58, 7.06], [-9.32, 6.87, 7.12], [-6.86, 5.37, 7.94], [-7.62, 3.38, 8.36], [-7.6, 7.21, 8.37], [-8.89, 1.69, 8.69], [-9.4, 4.56, 8.8], [-6.33, 1.62, 8.81], [-8.91, 6.86, 10.18], [-6.91, 3.97, 10.23], [-6.36, 6.76, 10.34], [-10.14, 1.26, 10.49], [-0.02, 5.09, 10.64], [-9.46, 3.1, 11.09], [-6.92, 1.59, 11.54], [-7.62, 6.93, 12.06], [-7.62, 3.4, 12.18], [-8.9, 5.25, 12.31], [-9.46, 0.7, 12.4], [-6.36, 5.11, 12.44], [-8.9, 3.08, 13.85], [-6.92, 0.18, 13.89], [-6.36, 2.94, 13.98], [-10.16, 4.8, 14.11], [-10.16, 1.26, 14.23], [-9.46, 6.6, 14.74], [-6.92, 5.1, 15.2], [-7.62, 3.13, 15.71], [-7.62, 6.9, 15.83], [-8.9, 1.45, 15.96], [-9.46, 4.2, 16.06], [-6.36, 1.31, 16.09], [-8.9, 6.58, 17.51], [-6.92, 3.69, 17.54], [-6.36, 6.45, 17.63], [-10.16, 0.99, 17.76], [-10.16, 4.77, 17.88], [-9.46, 2.8, 18.4], [-6.92, 1.3, 18.83], [-7.64, 6.62, 19.31], [-7.6, 3.11, 19.46], [-8.9, 4.94, 19.61], [-9.46, 0.4, 19.73], [-6.36, 4.82, 19.75], [-8.87, 2.76, 21.15], [-6.85, 7.17, 21.1], [-6.34, 2.67, 21.27], [-10.14, 4.47, 21.45], [-0.01, 0.96, 21.62], [-9.41, 6.28, 22.06], [-6.81, 4.77, 22.66], [-7.7, 2.83, 22.95], [-7.58, 6.66, 22.9], [-8.86, 1.09, 23.23], [-9.42, 3.84, 23.34], [-6.43, 1.01, 23.39], [-4.35, 2.95, 41.24], [-3.44, 5.27, 41.37], [-5.26, 0.62, 41.38], [-4.35, 6.6, 39.49], [-6.88, 6.58, 39.38], [-5.21, 4.19, 39.38], [-4.35, 2.95, 37.38], [-3.5, 5.37, 37.42], [-5.2, 0.53, 37.42], [-4.35, 6.6, 35.41], [-6.88, 6.58, 35.41], [-5.21, 4.19, 35.41], [-4.35, 2.95, 33.42], [-3.49, 5.37, 33.42], [-5.21, 0.53, 33.42], [-4.35, 6.6, 31.42], [-6.88, 6.58, 31.42], [-5.21, 4.19, 31.42], [-4.33, 2.94, 29.4], [-3.57, 5.29, 29.44], [-5.19, 0.54, 29.41], [-4.32, 6.61, 27.43], [-7.04, 6.56, 27.56], [-5.23, 4.23, 27.22], [-4.66, 2.72, 25.35], [-2.73, 6.24, 25.05], [-5.53, 0.7, 26.03], [-0.96, 5.39, 41.24], [-0.05, 0.4, 41.37], [-1.87, 3.06, 41.38], [-0.96, 1.73, 39.49], [-3.49, 1.71, 39.38], [-1.82, 6.63, 39.38], [-0.96, 5.39, 37.38], [-0.11, 0.5, 37.42], [-1.81, 2.97, 37.42], [-0.96, 1.73, 35.41], [-3.49, 1.71, 35.41], [-1.81, 6.63, 35.41], [-0.96, 5.39, 33.42], [-0.1, 0.49, 33.42], [-1.81, 2.97, 33.42], [-0.96, 1.73, 31.42], [-3.49, 1.71, 31.42], [-1.81, 6.63, 31.42], [-0.97, 5.39, 29.39], [-0.07, 0.5, 29.45], [-1.78, 2.97, 29.38], [-1.03, 1.65, 27.39], [-3.47, 1.84, 27.36], [-2.0, 6.77, 27.75], [-0.42, 5.17, 25.05], [-10.05, -0.04, 26.12], [-2.11, 3.12, 25.05], [-7.74, 0.51, 41.24], [-6.83, 2.84, 41.37], [-8.65, 5.5, 41.38], [-7.74, 4.17, 39.49], [-0.1, 4.15, 39.38], [-8.6, 1.75, 39.38], [-7.74, 0.51, 37.38], [-6.89, 2.93, 37.42], [-8.59, 5.4, 37.42], [-7.74, 4.17, 35.41], [-0.1, 4.15, 35.41], [-8.6, 1.75, 35.41], [-7.74, 0.51, 33.42], [-6.88, 2.93, 33.42], [-8.6, 5.41, 33.42], [-7.74, 4.17, 31.42], [-0.1, 4.15, 31.42], [-8.6, 1.75, 31.42], [-7.76, 0.54, 29.49], [-6.82, 3.0, 29.39], [-8.64, 5.37, 29.44], [-7.73, 4.27, 27.46], [-0.06, 4.18, 27.21], [-8.64, 1.98, 27.63], [-7.86, 0.76, 25.78], [-7.22, 3.07, 25.13], [-8.05, 5.89, 24.87]], "largest_force_eV_per_A": 0.016}, "notes_on_the_results": {"warnings": ["The joined cell has rearranged, moving an atom of F in SrF₂ by 1.2 Å, and another search could end elsewhere."]}, "run_times": ["structure search with the learned potential PET-MAD and D3 (201 atoms): 652 s on 16 vCPUs (AMD EPYC).", "r²SCAN+rVV10 potentials and edges of a bulk crystal in our DFT code, 2 runs (3 to 12 atoms): 8 s each on 16 vCPUs (Intel Xeon).", "HSE06 band edges of a bulk crystal in our DFT code, 2 runs (3 to 12 atoms): 8 to 9 s each on 16 vCPUs (AMD EPYC, Intel Xeon).", "r²SCAN+rVV10 relaxation of a slab in our DFT code, 5 runs (81 to 201 atoms): 29 to 504 s each on 16 vCPUs (AMD EPYC, Intel Xeon).", "r²SCAN+rVV10 single point of a slab in our DFT code, 5 runs (81 to 201 atoms): 34 to 272 s each on 16 vCPUs (AMD EPYC)."]}